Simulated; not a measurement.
{"material": "Pm-3m ScRh₃(111) on P-3m1 SnS₂(0001)", "family": "metals on semiconductors and insulators", "design": {"substrate": "SnS2", "film": "ScRh3", "fit": 1}, "method": "One abrupt interface between two stoichiometric slabs in vacuum, at 0 K, with the film strained to the substrate. Indices are on the axes of each space group's standard setting. Each crystal was relaxed beforehand in r²SCAN+rVV10 in VASP. The learned potential PET-MAD ranked its faces and endings, and with D3 chose the arrangement, and but for magnetic metals and some other magnets set the film's thinning and inner displacements and each slab's far face, which DFT holds as they are. r²SCAN+rVV10 in our DFT code (PAW, 480 eV, dipole correction) relaxed up to 6 Å on each side of the interface, and the same atoms of each slab alone, for up to three pairs of endings. The values are those of the pair with the highest work of separation less the cost of its two cuts, which is the potential's less what the bare slabs gain in DFT. Band edges are those of the unstrained bulk crystals in HSE06, plus any spin–orbit shift from r²SCAN in VASP, lined up by the atoms' potentials in each slab's middle, and followed to the interface along any field there.", "check_against_measurements": {"summary": "The barriers were compared with published measurements on 249 pairs, whatever face was measured and with a pair's two barriers related by its measured gap, and were 0.45 eV off for electrons and 0.53 for holes (root mean square), with the largest misses on wide gaps. Their differences between two substrates under one metal beat predicting none, though for electrons only narrowly without the gaps of over 5 eV, but those between two metals on one substrate didn't: they were 0.44 eV off against 0.38, though 70% of those measured at 0.2 eV or more had the right sign. The works were compared with those of 62 pairs, mostly from liquid drops on ceramics or glass and then raised by 28% (the median by which the solid metals' calculated surface energies exceed their liquids' measured surface tensions), and were 0.76 J/m² too high on average, most of all on nitrides, SiC and diamond, and their differences were worse than predicting none (1.04 against 0.54 J/m²). The dipole is unchecked. Where two metals' barriers were calculated to differ by 0.65 eV or more, the measured difference was typically a third of that, so a ranking of metals is the calculation's, and may not hold in real contacts. The 25 electron barriers that were calculated at 0.6 eV or less, with 1.5 eV or more for holes, were 0.5 eV too low on average. About a fifth of the library was added after this comparison: most of its magnets, ordered alloys and semimetals, every crystal of over 24 atoms, and those with Pr, Nd or a noble gas. Eleven electron barriers with those metals, seven of them Cr's, were then 0.77 eV off, or 0.43 without Cr on BN, which was 2.2 eV too low. Three more were stopped unfinished.", "properties": {"electron barrier": {"bar": "missed, with an error in a change of substrate of 0.63 eV, against a bar of 0.40 and 1.31 for predicting no change", "least_change_taken_as_resolved": "0.65 eV"}, "hole barrier": {"bar": "missed, with an error in a change of substrate of 0.80 eV, against a bar of 0.40 and 1.71 for predicting no change", "least_change_taken_as_resolved": "0.8 eV"}}, "failed": {"a barrier's change between two metals on one substrate": "an error of 0.44 eV, against a bar of 0.40 and 0.38 for predicting no change", "work of separation": "an error in a change of 1.04 J/m², against a bar of 0.45 and 0.54 for predicting no change"}}, "known_limit": "Against measurements of liquid metals on crystals with a gap, this method's works of separation did worse than predicting no change. They are those of ideal, clean faces, and can be many times the measured ones, above all on diamond, SiC and nitrides.", "warnings": ["Nothing tests how far the two crystals would react in time, or whether this interface could be grown. Other faces, endings or oxygen contents can give very different values."], "substrate": {"formula": "SnS2", "space_group": "P-3m1", "lattice_lengths_A": [3.664, 3.664, 5.928], "face": "(0001)", "cells_in_the_ending": 1, "outer_planes_before_relaxing": "S, Sn at 1.5 Å, S at 2.9 Å", "on_the_relaxed_bare_face": "each element's outermost atom lies at a depth of 0.0 Å for S and 1.5 Å for Sn", "hse06_gap_eV": 2.28, "r2scan_rvv10_gap_without_spin_orbit_coupling_eV": 1.69, "spin_orbit_coupling_included": true, "bare_ionisation_energy_eV": 7.31, "bare_electron_affinity_eV": 5.03}, "film": {"formula": "ScRh3", "space_group": "Pm-3m", "lattice_lengths_A": [3.891, 3.891, 3.891], "face": "(111)", "cells_in_the_ending": 1, "outer_planes_before_relaxing": "ScRh₃, ScRh₃ at 2.2 Å", "on_the_relaxed_bare_face": "each element's outermost atom lies at a depth of 0.0 Å for Sc and 0.0 Å for Rh", "note": "The lattice lengths are the unstrained crystal's, and the bare levels the strained film's.", "bare_work_function_eV": 4.3}, "fit": "3 cells of ScRh₃(111) on 7 of SnS₂(0001), with [11-2] along [5-4-10], in 81.4 Å² and 156 atoms; the film is strained by +1.7% and +1.7% in the plane and −0.9% along its normal", "values": {"electron_barrier_eV": 0.42, "hole_barrier_eV": 1.86, "work_of_separation_J_per_m2": 2.14, "shortest_distance_across_A": 2.24, "interface_dipole_eV": -1.15}, "standard_errors": {}, "definitions": {"electron_barrier_eV": "The substrate's conduction edge less the Fermi level.", "hole_barrier_eV": "The Fermi level less the substrate's valence edge.", "work_of_separation_J_per_m2": "The energy to part the interface into two relaxed slabs, with the film still strained.", "shortest_distance_across_A": "The shortest distance between an atom of the substrate and one of the film.", "interface_dipole_eV": "How far joining raises the film's levels against the substrate's, from where a common vacuum level puts them."}, "search": ["the learned potential PET-MAD, with D3's dispersion, relaxed 32 placings, and has a work of separation of 2.26 J/m² for this one", "SnS₂ ends, before relaxing and in one cell of its face, in S, Sn at 1.5 Å, S at 2.9 Å", "ScRh₃ ends, before relaxing and in one cell of its face, in ScRh₃, ScRh₃ at 2.2 Å"], "other_endings": [], "bonding": "shortest distance across 2.24 Å (Rh–S, the film's atom first); contacts within 1.17 times their covalent radii and 0.7 Å of both atoms' shortest: Rh–S 14.7 per nm² at 2.24–2.42 Å, Sc–S 8.6 per nm² at 2.44–2.74 Å", "structure": {"cell_A": [[-1.832, 9.519, 0.0], [-7.328, -6.346, 0.0], [0.0, 0.0, 48.0]], "symbols": "S Sn S S Sn S S Sn S S Sn S S Sn S S Sn S S Sn S S Sn S S Sn S S Sn S S Sn S S Sn S S Sn S S Sn S S Sn S S Sn S S Sn S S Sn S S Sn S S Sn S S Sn S S Sn S S Sn S S Sn S S Sn S S Sn S S Sn S S Sn S Sc Rh Rh Rh Sc Rh Rh Rh Sc Rh Rh Rh Sc Rh Rh Rh Sc Rh Rh Rh Sc Rh Rh Rh Sc Rh Rh Rh Sc Rh Rh Rh Sc Rh Rh Rh Sc Rh Rh Rh Sc Rh Rh Rh Sc Rh Rh Rh Sc Rh Rh Rh Sc Rh Rh Rh Sc Rh Rh Rh Sc Rh Rh Rh Sc Rh Rh Rh Sc Rh Rh Rh", "substrate_atoms": 84, "positions_from_the_learned_potential_A": [[-3.66, -2.11, 7.01], [-5.49, -3.17, 8.47], [-5.5, -1.05, 9.94], [-3.66, -2.12, 12.93], [-5.5, -3.17, 14.4], [-5.5, -1.06, 15.86], [-3.66, -2.12, 18.86], [-5.5, -3.17, 20.33], [-5.5, -1.06, 21.79], [-3.71, -2.14, 24.72], [-5.51, -3.21, 26.21], [-5.49, -1.06, 27.67], [-5.49, 1.06, 7.01], [-7.33, 0.0, 8.47], [-7.33, 2.12, 9.94], [-5.5, 1.06, 12.93], [-7.33, 0.0, 14.4], [-7.33, 2.12, 15.86], [-5.5, 1.06, 18.86], [-7.33, 0.0, 20.33], [-7.33, 2.12, 21.79], [-5.44, 1.02, 24.72], [-7.33, 0.03, 26.2], [-7.16, 2.21, 28.1], [-1.83, 1.06, 7.01], [-3.66, 0.0, 8.47], [-3.66, 2.12, 9.94], [-1.83, 1.06, 12.93], [-3.66, 0.0, 14.4], [-3.66, 2.12, 15.86], [-1.83, 1.06, 18.86], [-3.66, 0.0, 20.33], [-3.66, 2.12, 21.79], [-1.75, 1.07, 24.72], [-3.62, -0.01, 26.21], [-3.5, 2.18, 28.08], [-3.66, 4.23, 7.01], [-5.49, 3.18, 8.47], [-5.5, 5.29, 9.94], [-3.66, 4.23, 12.93], [-5.5, 3.17, 14.4], [-5.5, 5.29, 15.86], [-3.66, 4.23, 18.86], [-5.5, 3.17, 20.33], [-5.5, 5.29, 21.79], [-3.66, 4.23, 24.6], [-5.44, 3.15, 26.08], [-5.5, 5.11, 28.08], [-7.33, 4.23, 7.01], [-7.33, -6.34, 8.47], [-7.33, -4.23, 9.94], [-7.33, 4.23, 12.93], [0.0, 0.0, 14.4], [-7.33, -4.23, 15.86], [-7.33, 4.23, 18.86], [0.0, 0.0, 20.33], [-7.33, -4.23, 21.79], [-7.34, 4.15, 24.72], [-9.15, 3.17, 26.23], [-7.49, -4.14, 28.11], [-7.33, -2.11, 7.01], [-1.83, 3.18, 8.47], [-1.83, 5.29, 9.94], [-7.33, -2.12, 12.93], [-1.83, 3.17, 14.4], [-1.83, 5.29, 15.86], [-7.33, -2.12, 18.86], [-1.83, 3.17, 20.33], [-1.83, 5.29, 21.79], [-7.31, -2.07, 24.73], [-1.84, 3.22, 26.08], [-1.96, 5.39, 28.07], [-1.83, 7.41, 7.01], [-3.66, 6.35, 8.47], [-1.83, -1.05, 9.94], [-1.83, 7.4, 12.93], [-3.66, 6.35, 14.4], [-1.83, -1.06, 15.86], [-1.83, 7.4, 18.86], [-3.66, 6.35, 20.33], [-1.83, -1.06, 21.79], [-1.88, 7.46, 24.72], [-3.69, 6.31, 26.08], [-1.81, -1.25, 28.1], [-6.7, 5.28, 40.99], [-3.05, 8.45, 40.92], [-3.95, -1.6, 40.91], [-3.96, 5.81, 40.91], [-4.27, 7.4, 38.75], [-7.91, 4.24, 38.79], [-5.2, 4.76, 38.79], [-5.18, -2.67, 38.79], [-9.15, 3.17, 36.56], [-5.48, 6.34, 36.56], [-6.4, -3.71, 36.56], [-2.74, -0.54, 36.56], [-6.7, 5.26, 34.34], [-3.04, 8.46, 34.33], [-3.95, -1.59, 34.38], [-3.96, 5.8, 34.32], [-4.23, 7.39, 32.14], [-7.93, 4.19, 32.08], [-5.17, 4.75, 32.08], [-5.17, -2.66, 32.2], [-5.48, -1.07, 30.1], [-3.71, -3.15, 29.97], [-6.37, -3.7, 30.01], [-6.45, 3.74, 29.75], [-8.54, -0.01, 40.99], [-4.88, 3.16, 40.92], [-7.62, 2.64, 40.91], [-5.79, 0.53, 40.91], [-6.1, 2.11, 38.75], [-2.42, 5.3, 38.79], [-7.03, -0.53, 38.79], [-8.84, 1.56, 38.79], [-3.65, 4.22, 36.56], [-7.32, 1.05, 36.56], [-2.74, 6.87, 36.56], [-6.4, 3.69, 36.56], [-1.24, 6.35, 34.34], [-4.87, 3.17, 34.32], [-7.63, 2.63, 34.33], [-5.8, 0.53, 34.38], [-6.1, 2.14, 32.14], [-2.44, 5.27, 32.08], [-7.02, -0.54, 32.2], [-1.53, 7.94, 32.07], [-9.15, 3.17, 29.75], [-7.32, 1.02, 30.01], [-2.67, 6.89, 29.75], [-8.18, -1.56, 29.96], [-3.04, 1.05, 40.99], [-6.71, -2.13, 40.92], [-2.12, 3.69, 40.91], [-7.62, -4.76, 40.91], [-7.93, -3.18, 38.75], [-4.25, 0.01, 38.79], [-1.54, 0.53, 38.79], [-3.35, 2.62, 38.79], [-5.48, -1.06, 36.56], [-1.82, 2.11, 36.56], [-4.57, 1.58, 36.56], [-8.23, -1.59, 36.56], [-3.02, 1.07, 34.34], [-6.71, -2.13, 34.38], [-2.13, 3.7, 34.32], [-7.61, -4.77, 34.33], [-0.62, 3.14, 32.14], [-4.26, 0.0, 32.2], [-1.49, 0.53, 32.08], [-3.35, 2.64, 32.08], [-3.65, 4.22, 29.8], [-1.83, 2.05, 29.75], [-4.57, 1.51, 29.97], [-2.76, -0.52, 30.01]], "relaxed_positions_A": [[-3.66, -2.11, 7.01], [-5.49, -3.17, 8.47], [-5.5, -1.05, 9.94], [-3.66, -2.12, 12.93], [-5.5, -3.17, 14.4], [-5.5, -1.06, 15.86], [-3.66, -2.12, 18.86], [-5.5, -3.17, 20.33], [-5.5, -1.06, 21.79], [-3.71, -2.14, 24.78], [-5.53, -3.22, 26.24], [-5.47, -1.05, 27.72], [-5.49, 1.06, 7.01], [-7.33, 0.0, 8.47], [-7.33, 2.12, 9.94], [-5.5, 1.06, 12.93], [-7.33, 0.0, 14.4], [-7.33, 2.12, 15.86], [-5.5, 1.06, 18.86], [-7.33, 0.0, 20.33], [-7.33, 2.12, 21.79], [-5.44, 1.02, 24.77], [-7.33, 0.05, 26.24], [-7.1, 2.19, 28.14], [-1.83, 1.06, 7.01], [-3.66, 0.0, 8.47], [-3.66, 2.12, 9.94], [-1.83, 1.06, 12.93], [-3.66, 0.0, 14.4], [-3.66, 2.12, 15.86], [-1.83, 1.06, 18.86], [-3.66, 0.0, 20.33], [-3.66, 2.12, 21.79], [-1.78, 1.09, 24.74], [-3.6, -0.01, 26.24], [-3.48, 2.18, 28.05], [-3.66, 4.23, 7.01], [-5.49, 3.18, 8.47], [-5.5, 5.29, 9.94], [-3.66, 4.23, 12.93], [-5.5, 3.17, 14.4], [-5.5, 5.29, 15.86], [-3.66, 4.23, 18.86], [-5.5, 3.17, 20.33], [-5.5, 5.29, 21.79], [-3.65, 4.23, 24.62], [-5.43, 3.16, 26.11], [-5.49, 5.09, 28.07], [-7.33, 4.23, 7.01], [-7.33, -6.34, 8.47], [-7.33, -4.23, 9.94], [-7.33, 4.23, 12.93], [0.0, 0.0, 14.4], [-7.33, -4.23, 15.86], [-7.33, 4.23, 18.86], [0.0, 0.0, 20.33], [-7.33, -4.23, 21.79], [-7.3, 4.16, 24.72], [-9.14, 3.17, 26.21], [-7.49, -4.1, 28.13], [-7.33, -2.11, 7.01], [-1.83, 3.18, 8.47], [-1.83, 5.29, 9.94], [-7.33, -2.12, 12.93], [-1.83, 3.17, 14.4], [-1.83, 5.29, 15.86], [-7.33, -2.12, 18.86], [-1.83, 3.17, 20.33], [-1.83, 5.29, 21.79], [-7.32, -2.06, 24.77], [-1.84, 3.23, 26.12], [-1.97, 5.38, 28.06], [-1.83, 7.41, 7.01], [-3.66, 6.35, 8.47], [-1.83, -1.05, 9.94], [-1.83, 7.4, 12.93], [-3.66, 6.35, 14.4], [-1.83, -1.06, 15.86], [-1.83, 7.4, 18.86], [-3.66, 6.35, 20.33], [-1.83, -1.06, 21.79], [-1.88, 7.42, 24.73], [-3.69, 6.3, 26.11], [-1.86, -1.27, 28.12], [-6.71, 5.28, 41.01], [-3.05, 8.45, 40.94], [-3.96, -1.59, 40.94], [-3.96, 5.82, 40.93], [-4.27, 7.4, 38.77], [-7.91, 4.24, 38.81], [-5.2, 4.76, 38.81], [-5.18, -2.67, 38.81], [-9.15, 3.17, 36.58], [-5.49, 6.34, 36.58], [-6.4, -3.71, 36.58], [-2.74, -0.54, 36.58], [-6.7, 5.24, 34.36], [-3.05, 8.45, 34.34], [-3.94, -1.6, 34.39], [-3.96, 5.81, 34.34], [-4.25, 7.39, 32.15], [-7.95, 4.19, 32.09], [-5.16, 4.76, 32.09], [-5.16, -2.67, 32.23], [-5.49, -1.06, 30.17], [-3.71, -3.15, 29.97], [-6.38, -3.69, 30.04], [-6.44, 3.72, 29.8], [-8.54, -0.01, 41.01], [-4.88, 3.16, 40.94], [-7.62, 2.64, 40.94], [-5.79, 0.53, 40.93], [-6.1, 2.11, 38.77], [-2.42, 5.3, 38.81], [-7.03, -0.53, 38.81], [-8.84, 1.56, 38.81], [-3.65, 4.22, 36.58], [-7.32, 1.05, 36.58], [-2.74, 6.87, 36.58], [-6.4, 3.7, 36.58], [-1.25, 6.35, 34.36], [-4.88, 3.16, 34.34], [-7.63, 2.63, 34.33], [-5.8, 0.53, 34.39], [-6.1, 2.14, 32.15], [-2.45, 5.26, 32.1], [-7.04, -0.54, 32.24], [-1.54, 7.96, 32.09], [-9.15, 3.17, 29.66], [-7.33, 1.02, 30.05], [-2.71, 6.89, 29.8], [-8.19, -1.54, 29.98], [-3.04, 1.05, 41.01], [-6.71, -2.12, 40.94], [-2.12, 3.69, 40.94], [-7.62, -4.76, 40.93], [-7.93, -3.18, 38.77], [-4.25, 0.01, 38.81], [-1.54, 0.53, 38.81], [-3.35, 2.62, 38.81], [-5.49, -1.06, 36.58], [-1.82, 2.11, 36.58], [-4.57, 1.58, 36.58], [-8.23, -1.59, 36.58], [-3.02, 1.07, 34.36], [-6.72, -2.14, 34.39], [-2.13, 3.7, 34.33], [-7.62, -4.76, 34.33], [-0.63, 3.14, 32.14], [-4.26, 0.02, 32.23], [-1.48, 0.51, 32.09], [-3.37, 2.66, 32.1], [-3.65, 4.22, 29.81], [-1.83, 2.06, 29.79], [-4.56, 1.52, 29.97], [-2.77, -0.52, 30.04]], "largest_force_eV_per_A": 0.067}, "run_times": ["structure search with the learned potential PET-MAD and D3 (156 atoms): 238 s on 16 vCPUs (AMD EPYC).", "r²SCAN+rVV10 potentials and edges of a bulk crystal in our DFT code (3 atoms): 4 s on 16 vCPUs (AMD EPYC).", "HSE06 band edges of a bulk crystal in our DFT code (3 atoms): 7 s on 16 vCPUs (Intel Xeon).", "r²SCAN+rVV10 relaxation of a slab in our DFT code, 3 runs (72 to 156 atoms): 20 to 409 s each on 16 vCPUs (AMD EPYC, Intel Xeon).", "r²SCAN+rVV10 single point of a slab in our DFT code (156 atoms): 195 s on 60 vCPUs (AMD EPYC).", "r²SCAN+rVV10 single point of a slab in our DFT code, 2 runs (72 to 84 atoms): 55 to 70 s each on 16 vCPUs (AMD EPYC, Intel Xeon)."]}